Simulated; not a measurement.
{"material": "I4₁/amd Mo₂N(001) on P6₃/mmc BN(0001)", "family": "metals on semiconductors and insulators", "design": {"substrate": "BN", "film": "Mo2N", "fit": 1}, "method": "One abrupt interface between two stoichiometric slabs in vacuum, at 0 K, with the film strained to the substrate. Indices are on the axes of each space group's standard setting. Each crystal was relaxed beforehand in r²SCAN+rVV10 in VASP. The learned potential PET-MAD ranked its faces and endings, and with D3 chose the arrangement, and but for magnetic metals and some other magnets set the film's thinning and inner displacements and each slab's far face, which DFT holds as they are. r²SCAN+rVV10 in our DFT code (PAW, 480 eV, dipole correction) relaxed up to 6 Å on each side of the interface, and the same atoms of each slab alone, for up to three pairs of endings. The values are those of the pair with the highest work of separation less the cost of its two cuts, which is the potential's less what the bare slabs gain in DFT. Band edges are those of the unstrained bulk crystals in HSE06, plus any spin–orbit shift from r²SCAN in VASP, lined up by the atoms' potentials in each slab's middle, and followed to the interface along any field there.", "check_against_measurements": {"summary": "The barriers were compared with published measurements on 249 pairs, whatever face was measured and with a pair's two barriers related by its measured gap, and were 0.45 eV off for electrons and 0.53 for holes (root mean square), with the largest misses on wide gaps. Their differences between two substrates under one metal beat predicting none, though for electrons only narrowly without the gaps of over 5 eV, but those between two metals on one substrate didn't: they were 0.44 eV off against 0.38, though 70% of those measured at 0.2 eV or more had the right sign. The works were compared with those of 62 pairs, mostly from liquid drops on ceramics or glass and then raised by 28% (the median by which the solid metals' calculated surface energies exceed their liquids' measured surface tensions), and were 0.76 J/m² too high on average, most of all on nitrides, SiC and diamond, and their differences were worse than predicting none (1.04 against 0.54 J/m²). The dipole is unchecked. Where two metals' barriers were calculated to differ by 0.65 eV or more, the measured difference was typically a third of that, so a ranking of metals is the calculation's, and may not hold in real contacts. The 25 electron barriers that were calculated at 0.6 eV or less, with 1.5 eV or more for holes, were 0.5 eV too low on average. About a fifth of the library was added after this comparison: most of its magnets, ordered alloys and semimetals, every crystal of over 24 atoms, and those with Pr, Nd or a noble gas. Eleven electron barriers with those metals, seven of them Cr's, were then 0.77 eV off, or 0.43 without Cr on BN, which was 2.2 eV too low. Three more were stopped unfinished.", "properties": {"electron barrier": {"bar": "missed, with an error in a change of substrate of 0.63 eV, against a bar of 0.40 and 1.31 for predicting no change", "least_change_taken_as_resolved": "0.65 eV"}, "hole barrier": {"bar": "missed, with an error in a change of substrate of 0.80 eV, against a bar of 0.40 and 1.71 for predicting no change", "least_change_taken_as_resolved": "0.8 eV"}}, "failed": {"a barrier's change between two metals on one substrate": "an error of 0.44 eV, against a bar of 0.40 and 0.38 for predicting no change", "work of separation": "an error in a change of 1.04 J/m², against a bar of 0.45 and 0.54 for predicting no change"}}, "known_limit": "Against measurements of liquid metals on crystals with a gap, this method's works of separation did worse than predicting no change. They are those of ideal, clean faces, and can be many times the measured ones, above all on diamond, SiC and nitrides.", "warnings": ["Nothing tests how far the two crystals would react in time, or whether this interface could be grown. Other faces, endings or oxygen contents can give very different values."], "substrate": {"formula": "BN", "space_group": "P6_3/mmc", "lattice_lengths_A": [2.502, 2.502, 6.471], "face": "(0001)", "cells_in_the_ending": 1, "outer_planes_before_relaxing": "BN, BN at 3.2 Å", "on_the_relaxed_bare_face": "each element's outermost atom lies at a depth of 0.0 Å for N and 0.0 Å for B", "hse06_gap_eV": 5.52, "r2scan_rvv10_gap_without_spin_orbit_coupling_eV": 4.72, "spin_orbit_coupling_included": false, "bare_ionisation_energy_eV": 6.64, "bare_electron_affinity_eV": 1.13}, "film": {"formula": "Mo2N", "space_group": "I4_1/amd", "lattice_lengths_A": [4.255, 4.255, 7.913], "face": "(001)", "cells_in_the_ending": 1, "outer_planes_before_relaxing": "Mo₂N, Mo₂N at 2.1 Å", "on_the_relaxed_bare_face": "each element's outermost atom lies at a depth of 0.0 Å for N and 0.3 Å for Mo", "note": "The lattice lengths are the unstrained crystal's, and the bare levels the strained film's.", "bare_work_function_eV": 3.61}, "fit": "3 cells of Mo₂N(001) on 10 of BN(0001), with [100] along [1-100], in 54.2 Å² and 174 atoms; the film is strained by +1.8% and −2.0% in the plane and +0.6% along its normal", "values": {"electron_barrier_eV": 1.63, "hole_barrier_eV": 3.89, "work_of_separation_J_per_m2": 0.71, "shortest_distance_across_A": 2.37, "interface_dipole_eV": 0.85}, "standard_errors": {}, "definitions": {"electron_barrier_eV": "The substrate's conduction edge less the Fermi level.", "hole_barrier_eV": "The Fermi level less the substrate's valence edge.", "work_of_separation_J_per_m2": "The energy to part the interface into two relaxed slabs, with the film still strained.", "shortest_distance_across_A": "The shortest distance between an atom of the substrate and one of the film.", "interface_dipole_eV": "How far joining raises the film's levels against the substrate's, from where a common vacuum level puts them."}, "search": ["the learned potential PET-MAD, with D3's dispersion, relaxed 32 placings, and has a work of separation of 0.62 J/m² for this one", "BN ends, before relaxing and in one cell of its face, in BN, BN at 3.2 Å", "Mo₂N ends, before relaxing and in one cell of its face, in Mo₂N, Mo₂N at 2.1 Å"], "other_endings": [], "bonding": "shortest distance across 2.37 Å (Mo–N, the film's atom first); contacts within 1.17 times their covalent radii and 0.7 Å of both atoms' shortest: Mo–N 7.4 per nm² at 2.37–2.56 Å, Mo–B 1.8 per nm² at 2.58 Å", "structure": {"cell_A": [[0.0, 4.334, 0.0], [-12.511, 0.0, 0.0], [0.0, 0.0, 43.2]], "symbols": "B N B N B N B N B N B N B N B N B N B N B N B N B N B N B N B N B N B N B N B N B N B N B N B N B N B N B N B N B N B N B N B N B N B N B N B N B N B N B N B N B N B N B N B N B N B N B N B N B N B N B N B N B N B N B N B N B N B N B N B N Mo N Mo Mo N Mo Mo N Mo Mo N Mo Mo N Mo Mo N Mo Mo N Mo Mo N Mo Mo N Mo Mo N Mo Mo N Mo Mo N Mo Mo N Mo Mo N Mo Mo N Mo Mo N Mo Mo N Mo Mo N Mo", "substrate_atoms": 120, "positions_from_the_learned_potential_A": [[-9.99, 1.44, 6.88], [-8.74, 0.72, 6.88], [-8.77, 0.71, 10.21], [-10.02, 1.44, 10.21], [-10.01, 1.44, 13.57], [-8.76, 0.72, 13.57], [-8.76, 0.72, 16.81], [-10.01, 1.44, 16.81], [-9.99, 1.48, 20.14], [-8.74, 0.75, 20.14], [-8.72, 0.78, 23.5], [-9.98, 1.51, 23.68], [-11.24, 3.61, 6.88], [-9.99, 2.89, 6.88], [-10.02, 2.88, 10.21], [-11.27, 3.6, 10.21], [-11.26, 3.61, 13.57], [-10.01, 2.89, 13.57], [-10.01, 2.89, 16.81], [-11.26, 3.61, 16.81], [-11.24, 3.64, 20.15], [-9.99, 2.92, 20.15], [-9.99, 2.97, 23.62], [-11.27, 3.67, 23.6], [-7.49, 1.44, 6.88], [-6.24, 0.72, 6.88], [-6.27, 0.71, 10.21], [-7.52, 1.44, 10.21], [-7.51, 1.44, 13.57], [-6.26, 0.72, 13.57], [-6.26, 0.72, 16.81], [-7.51, 1.44, 16.81], [-7.49, 1.48, 20.14], [-6.24, 0.75, 20.14], [-6.24, 0.77, 23.48], [-7.48, 1.5, 23.31], [-8.74, 3.61, 6.88], [-7.49, 2.89, 6.88], [-7.52, 2.88, 10.21], [-8.77, 3.6, 10.21], [-8.76, 3.61, 13.57], [-7.51, 2.89, 13.57], [-7.51, 2.89, 16.81], [-8.76, 3.61, 16.81], [-8.74, 3.64, 20.14], [-7.49, 2.92, 20.13], [-7.47, 2.94, 23.34], [-8.73, 3.67, 23.43], [-4.99, 1.44, 6.88], [-3.74, 0.72, 6.88], [-3.76, 0.71, 10.21], [-5.01, 1.44, 10.21], [-5.0, 1.44, 13.57], [-3.75, 0.72, 13.57], [-3.75, 0.72, 16.81], [-5.0, 1.44, 16.81], [-4.99, 1.48, 20.16], [-3.74, 0.75, 20.18], [-3.74, 0.79, 24.1], [-5.02, 1.5, 23.8], [-6.24, 3.61, 6.88], [-4.99, 2.89, 6.88], [-5.01, 2.88, 10.21], [-6.27, 3.6, 10.21], [-6.26, 3.61, 13.57], [-5.0, 2.89, 13.57], [-5.0, 2.89, 16.81], [-6.26, 3.61, 16.81], [-6.24, 3.64, 20.14], [-4.99, 2.92, 20.16], [-5.01, 2.95, 23.68], [-6.21, 3.66, 23.32], [-2.49, 1.44, 6.88], [-1.23, 0.72, 6.88], [-1.26, 0.71, 10.21], [-2.51, 1.44, 10.21], [-2.5, 1.44, 13.57], [-1.25, 0.72, 13.57], [-1.25, 0.72, 16.81], [-2.5, 1.44, 16.81], [-2.49, 1.48, 20.17], [-1.24, 0.75, 20.16], [-1.24, 0.76, 23.48], [-2.45, 1.5, 23.8], [-3.74, 3.61, 6.88], [-2.49, 2.89, 6.88], [-2.51, 2.88, 10.21], [-3.76, 3.6, 10.21], [-3.75, 3.61, 13.57], [-2.5, 2.89, 13.57], [-2.5, 2.89, 16.81], [-3.75, 3.61, 16.81], [-3.74, 3.64, 20.17], [-2.49, 2.92, 20.17], [-2.46, 2.95, 23.66], [-3.73, 3.66, 23.87], [-12.49, 1.44, 6.88], [-11.24, 0.72, 6.88], [-11.27, 0.71, 10.21], [-0.01, 1.44, 10.21], [0.0, 1.44, 13.57], [-11.26, 0.72, 13.57], [-11.26, 0.72, 16.81], [0.0, 1.44, 16.81], [-12.5, 1.48, 20.15], [-11.24, 0.75, 20.15], [-11.27, 0.79, 23.61], [-12.5, 1.5, 23.37], [-1.23, 3.61, 6.88], [-12.49, 2.89, 6.88], [-0.01, 2.88, 10.21], [-1.26, 3.6, 10.21], [-1.25, 3.61, 13.57], [0.0, 2.89, 13.57], [0.0, 2.89, 16.81], [-1.25, 3.61, 16.81], [-1.24, 3.64, 20.16], [-12.5, 2.92, 20.15], [-0.01, 2.94, 23.4], [-1.26, 3.66, 23.3], [-9.86, 3.82, 36.02], [-9.86, 1.67, 36.32], [-7.78, 1.63, 35.95], [-11.95, 3.83, 34.28], [-9.87, 3.82, 34.02], [-9.86, 1.65, 34.14], [-11.95, 1.65, 32.11], [-11.95, 3.82, 32.16], [-9.86, 3.8, 31.94], [-9.86, 1.66, 30.28], [-11.95, 1.57, 30.02], [-7.78, 3.74, 30.11], [-9.87, 3.76, 28.08], [-9.87, 1.6, 28.21], [-7.77, 1.44, 27.9], [-11.92, 3.72, 26.21], [-9.84, 3.55, 26.02], [-9.89, 1.39, 26.14], [-5.69, 3.82, 36.02], [-5.69, 1.67, 36.32], [-3.61, 1.63, 35.95], [-7.78, 3.83, 34.28], [-5.69, 3.82, 34.02], [-5.69, 1.65, 34.14], [-7.78, 1.65, 32.11], [-7.78, 3.82, 32.16], [-5.69, 3.8, 31.94], [-5.7, 1.67, 30.29], [-7.78, 1.58, 30.02], [-3.6, 3.73, 30.1], [-5.69, 3.76, 28.08], [-5.71, 1.59, 28.22], [-3.61, 1.48, 27.97], [-7.78, 3.74, 26.27], [-5.73, 3.56, 26.03], [-5.5, 1.4, 26.14], [-1.52, 3.82, 36.02], [-1.52, 1.67, 36.32], [-11.95, 1.63, 35.95], [-3.61, 3.83, 34.28], [-1.52, 3.82, 34.02], [-1.52, 1.65, 34.14], [-3.61, 1.65, 32.11], [-3.61, 3.82, 32.16], [-1.52, 3.8, 31.94], [-1.51, 1.67, 30.28], [-3.6, 1.57, 30.05], [-11.95, 3.73, 30.11], [-1.51, 3.75, 28.05], [-1.5, 1.58, 28.21], [-11.96, 1.45, 27.89], [-3.62, 3.72, 26.22], [-1.5, 3.58, 25.99], [-1.74, 1.42, 26.12]], "relaxed_positions_A": [[-9.99, 1.44, 6.88], [-8.74, 0.72, 6.88], [-8.77, 0.71, 10.21], [-10.02, 1.44, 10.21], [-10.01, 1.44, 13.57], [-8.76, 0.72, 13.57], [-8.76, 0.72, 16.81], [-10.01, 1.44, 16.81], [-9.98, 1.43, 20.06], [-8.73, 0.71, 20.06], [-8.67, 0.73, 23.35], [-9.95, 1.44, 23.49], [-11.24, 3.61, 6.88], [-9.99, 2.89, 6.88], [-10.02, 2.88, 10.21], [-11.27, 3.6, 10.21], [-11.26, 3.61, 13.57], [-10.01, 2.89, 13.57], [-10.01, 2.89, 16.81], [-11.26, 3.61, 16.81], [-11.23, 3.6, 20.06], [-9.98, 2.87, 20.06], [-9.95, 2.9, 23.41], [-11.22, 3.61, 23.32], [-7.49, 1.44, 6.88], [-6.24, 0.72, 6.88], [-6.27, 0.71, 10.21], [-7.52, 1.44, 10.21], [-7.51, 1.44, 13.57], [-6.26, 0.72, 13.57], [-6.26, 0.72, 16.81], [-7.51, 1.44, 16.81], [-7.48, 1.43, 20.07], [-6.23, 0.71, 20.08], [-6.19, 0.71, 23.35], [-7.43, 1.44, 23.15], [-8.74, 3.61, 6.88], [-7.49, 2.89, 6.88], [-7.52, 2.88, 10.21], [-8.77, 3.6, 10.21], [-8.76, 3.61, 13.57], [-7.51, 2.89, 13.57], [-7.51, 2.89, 16.81], [-8.76, 3.61, 16.81], [-8.73, 3.6, 20.06], [-7.48, 2.88, 20.07], [-7.42, 2.88, 23.2], [-8.68, 3.61, 23.31], [-4.99, 1.44, 6.88], [-3.74, 0.72, 6.88], [-3.76, 0.71, 10.21], [-5.01, 1.44, 10.21], [-5.0, 1.44, 13.57], [-3.75, 0.72, 13.57], [-3.75, 0.72, 16.81], [-5.0, 1.44, 16.81], [-4.98, 1.43, 20.1], [-3.73, 0.71, 20.12], [-3.69, 0.73, 24.0], [-4.98, 1.44, 23.7], [-6.24, 3.61, 6.88], [-4.99, 2.89, 6.88], [-5.01, 2.88, 10.21], [-6.27, 3.6, 10.21], [-6.26, 3.61, 13.57], [-5.0, 2.89, 13.57], [-5.0, 2.89, 16.81], [-6.26, 3.61, 16.81], [-6.22, 3.6, 20.08], [-4.97, 2.88, 20.1], [-4.96, 2.89, 23.59], [-6.16, 3.6, 23.22], [-2.49, 1.44, 6.88], [-1.23, 0.72, 6.88], [-1.26, 0.71, 10.21], [-2.51, 1.44, 10.21], [-2.5, 1.44, 13.57], [-1.25, 0.72, 13.57], [-1.25, 0.72, 16.81], [-2.5, 1.44, 16.81], [-2.47, 1.43, 20.1], [-1.22, 0.71, 20.09], [-1.19, 0.71, 23.34], [-2.4, 1.44, 23.7], [-3.74, 3.61, 6.88], [-2.49, 2.89, 6.88], [-2.51, 2.88, 10.21], [-3.76, 3.6, 10.21], [-3.75, 3.61, 13.57], [-2.5, 2.89, 13.57], [-2.5, 2.89, 16.81], [-3.75, 3.61, 16.81], [-3.72, 3.6, 20.11], [-2.47, 2.88, 20.11], [-2.41, 2.89, 23.59], [-3.69, 3.59, 23.8], [-12.49, 1.44, 6.88], [-11.24, 0.72, 6.88], [-11.27, 0.71, 10.21], [-0.01, 1.44, 10.21], [0.0, 1.44, 13.57], [-11.26, 0.72, 13.57], [-11.26, 0.72, 16.81], [0.0, 1.44, 16.81], [-12.48, 1.43, 20.08], [-11.23, 0.71, 20.06], [-11.22, 0.72, 23.35], [-12.46, 1.44, 23.15], [-1.23, 3.61, 6.88], [-12.49, 2.89, 6.88], [-0.01, 2.88, 10.21], [-1.26, 3.6, 10.21], [-1.25, 3.61, 13.57], [0.0, 2.89, 13.57], [0.0, 2.89, 16.81], [-1.25, 3.61, 16.81], [-1.22, 3.6, 20.09], [-12.48, 2.88, 20.07], [0.04, 2.88, 23.2], [-1.21, 3.6, 23.21], [-9.93, 4.0, 35.95], [-9.93, 1.85, 36.25], [-7.84, 1.81, 35.88], [-12.02, 4.01, 34.2], [-9.93, 4.0, 33.95], [-9.93, 1.83, 34.07], [-12.02, 1.83, 32.03], [-12.02, 4.0, 32.09], [-9.93, 3.98, 31.86], [-9.93, 1.78, 30.21], [-12.01, 1.64, 29.92], [-7.85, 3.8, 30.01], [-9.93, 3.86, 28.0], [-9.93, 1.67, 28.11], [-7.84, 1.49, 27.78], [-12.01, 3.68, 26.19], [-9.93, 3.6, 25.93], [-9.93, 1.42, 26.05], [-5.76, 4.0, 35.95], [-5.76, 1.85, 36.25], [-3.67, 1.81, 35.88], [-7.85, 4.01, 34.2], [-5.76, 4.0, 33.95], [-5.76, 1.83, 34.07], [-7.85, 1.83, 32.03], [-7.85, 4.0, 32.09], [-5.76, 3.98, 31.86], [-5.77, 1.78, 30.21], [-7.85, 1.64, 29.92], [-3.68, 3.79, 30.0], [-5.76, 3.85, 28.02], [-5.78, 1.66, 28.13], [-3.68, 1.48, 27.85], [-7.85, 3.69, 26.19], [-5.78, 3.6, 25.96], [-5.63, 1.42, 26.07], [-1.59, 4.0, 35.95], [-1.59, 1.85, 36.25], [-12.02, 1.81, 35.88], [-3.67, 4.01, 34.2], [-1.59, 4.0, 33.95], [-1.59, 1.83, 34.07], [-3.68, 1.83, 32.03], [-3.68, 4.0, 32.09], [-1.59, 3.98, 31.86], [-1.58, 1.78, 30.21], [-3.68, 1.64, 29.95], [-12.02, 3.8, 30.01], [-1.6, 3.85, 28.02], [-1.58, 1.66, 28.13], [-12.02, 1.5, 27.78], [-3.68, 3.67, 26.17], [-1.57, 3.6, 25.96], [-1.73, 1.42, 26.07]], "largest_force_eV_per_A": 0.145}, "run_times": ["structure search with the learned potential PET-MAD and D3 (174 atoms): 750 s on 16 vCPUs (AMD EPYC).", "r²SCAN+rVV10 potentials and edges of a bulk crystal in our DFT code (4 atoms): 3 s on 16 vCPUs (AMD EPYC).", "HSE06 band edges of a bulk crystal in our DFT code (4 atoms): 4 s on 16 vCPUs (AMD EPYC).", "r²SCAN+rVV10 relaxation of a slab in our DFT code, 3 runs (54 to 174 atoms): 53 to 1,911 s each on 16 vCPUs (AMD EPYC, Intel Xeon).", "r²SCAN+rVV10 single point of a slab in our DFT code, 3 runs (54 to 174 atoms): 47 to 338 s each on 16 vCPUs (AMD EPYC)."]}